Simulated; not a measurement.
{"material": "R-3m NaLuS₂(10-14) on P4/nmm SnO(001)", "family": "junctions of semiconductors and insulators", "design": {"substrate": "SnO", "film": "NaLuS2", "fit": 1}, "method": "One abrupt interface between two stoichiometric slabs in vacuum, at 0 K, with the film strained to the substrate. Indices are on the axes of each space group's standard setting. Each crystal was relaxed beforehand in r²SCAN+rVV10 in VASP. The learned potential PET-MAD ranked its faces and endings, and with D3 chose the arrangement, and but for magnetic metals and some other magnets set the film's thinning and inner displacements and each slab's far face, which DFT holds as they are. r²SCAN+rVV10 in our DFT code (PAW, 480 eV, dipole correction) relaxed up to 6 Å on each side of the interface, and the same atoms of each slab alone, for up to three pairs of endings. The values are those of the pair with the highest work of separation less the cost of its two cuts, which is the potential's less what the bare slabs gain in DFT. Band edges are those of the unstrained bulk crystals in HSE06, plus any spin–orbit shift from r²SCAN in VASP, lined up by the atoms' potentials in each slab's middle, and followed to the interface along any field there.", "check_against_measurements": {"summary": "The valence offsets were compared with published measurements on 103 pairs, whatever face was measured, and the conduction offsets on 40, many of them derived from measured gaps. They were 0.91 and 0.93 eV off (root mean square). Half of the valence offsets were within 0.38 eV, but 19 missed by over 1 eV, and the worst by 3.9 eV. Sorted afterwards, those with a face that is said to be made neutral by a partly filled plane, or with a warning of a field, did no better than predicting no change, and those with a gap of over 6 eV were about 1.2 eV off. The work and the dipole are unchecked. About a fifth of the library was added after this comparison: most of its magnets, ordered alloys and semimetals, every crystal of over 24 atoms, and those with Pr, Nd or a noble gas.", "properties": {"valence offset": {"bar": "missed, with a mean error in a change of 0.92 eV, against a bar of 0.35 and 1.76 for predicting no change", "least_change_taken_as_resolved": "0.95 eV"}, "conduction offset": {"bar": "missed, with a mean error in a change of 0.70 eV, against a bar of 0.35 and 1.42 for predicting no change", "least_change_taken_as_resolved": "0.95 eV"}}}, "known_limit": "Where our DFT code holds a lanthanide's 4f shell in the core, it uses pslibrary's PAW files with an added f projector. That projector was set by agreement with VASP, so a repeat in VASP isn't wholly independent.", "warnings": ["The 4f electrons of Lu are held in the core, as for a trivalent atom, by pslibrary's PAW files with an added f projector that was set by agreement with VASP.", "Nothing tests how far the two crystals would react in time, or whether this interface could be grown. Other faces, endings or oxygen contents can give very different values."], "caution": "Some of these results are doubtful; see the notes after them.", "substrate": {"formula": "SnO", "space_group": "P4/nmm", "lattice_lengths_A": [3.797, 3.797, 4.771], "face": "(001)", "cells_in_the_ending": 1, "outer_planes_before_relaxing": "Sn, O₂ at 1.2 Å, Sn at 2.3 Å", "on_the_relaxed_bare_face": "each element's outermost atom lies at a depth of 0.0 Å for Sn and 1.2 Å for O", "hse06_gap_eV": 0.24, "r2scan_rvv10_gap_without_spin_orbit_coupling_eV": -0.01, "spin_orbit_coupling_included": true, "bare_ionisation_energy_eV": 4.37, "bare_electron_affinity_eV": 4.13}, "film": {"formula": "NaLuS2", "space_group": "R-3m", "lattice_lengths_A": [3.865, 3.865, 19.616], "face": "(10-14)", "cells_in_the_ending": 1, "outer_planes_before_relaxing": "NaLuS₂, NaLuS₂ at 2.9 Å", "on_the_relaxed_bare_face": "each element's outermost atom lies at a depth of 0.0 Å for S, 0.1 Å for Na and 0.4 Å for Lu", "note": "The lattice lengths are the unstrained crystal's, and the bare levels the strained film's.", "hse06_gap_eV": 3.25, "r2scan_rvv10_gap_without_spin_orbit_coupling_eV": 2.73, "spin_orbit_coupling_included": true, "bare_ionisation_energy_eV": 5.73, "bare_electron_affinity_eV": 2.48}, "fit": "1 cell of NaLuS₂(10-14) on 2 of SnO(001), with [1-210] along [100], in 28.8 Å² and 68 atoms; the film is strained by −1.8% and −4.1% in the plane and +1.6% along its normal", "values": {"valence_offset_eV": -1.19, "conduction_offset_eV": 1.82, "work_of_separation_J_per_m2": 0.53, "shortest_distance_across_A": 3.2, "interface_dipole_eV": 0.17, "alignment": "straddling (type I), with the lower conduction edge in SnO and the higher valence edge in SnO"}, "standard_errors": {}, "definitions": {"valence_offset_eV": "The film's valence edge less the substrate's.", "conduction_offset_eV": "The film's conduction edge less the substrate's.", "work_of_separation_J_per_m2": "The energy to part the interface into two relaxed slabs, with the film still strained.", "shortest_distance_across_A": "The shortest distance between an atom of the substrate and one of the film.", "interface_dipole_eV": "How far joining raises the film's levels against the substrate's, from where a common vacuum level puts them."}, "search": ["the learned potential PET-MAD, with D3's dispersion, relaxed 32 placings, and has a work of separation of 0.57 J/m² for this one", "SnO ends, before relaxing and in one cell of its face, in Sn, O₂ at 1.2 Å, Sn at 2.3 Å", "NaLuS₂ ends, before relaxing and in one cell of its face, in NaLuS₂, NaLuS₂ at 2.9 Å"], "other_endings": [], "bonding": "shortest distance across 3.20 Å (Na–Sn, the film's atom first); contacts within 1.17 times their covalent radii and 0.7 Å of both atoms' shortest: Na–Sn 3.5 per nm² at 3.20 Å, Lu–Sn 3.5 per nm² at 3.21 Å", "structure": {"cell_A": [[3.797, 0.0, 0.0], [0.0, 7.594, 0.0], [0.0, 0.0, 56.0]], "symbols": "Sn O O Sn Sn O O Sn Sn O O Sn Sn O O Sn Sn O O Sn Sn O O Sn Sn O O Sn Sn O O Sn Sn O O Sn Sn O O Sn S Na Lu S S Na Lu S S Na Lu S S Na Lu S S Na Lu S S Na Lu S S Na Lu S", "substrate_atoms": 40, "positions_from_the_learned_potential_A": [[3.79, 1.9, 7.09], [3.79, 0.0, 8.25], [1.89, 1.9, 8.25], [1.89, 0.0, 9.4], [0.0, 1.9, 12.0], [0.0, 0.0, 13.15], [1.9, 1.9, 13.15], [1.9, 0.0, 14.3], [0.0, 1.9, 16.77], [0.0, 0.0, 17.92], [1.9, 1.9, 17.92], [1.9, 0.0, 19.07], [0.0, 1.9, 21.54], [0.0, 0.0, 22.69], [1.9, 1.9, 22.69], [1.9, 0.0, 23.84], [0.01, 1.9, 26.49], [0.0, 7.59, 27.62], [1.9, 1.91, 27.66], [1.9, 7.58, 28.79], [3.79, 5.7, 7.09], [3.79, 3.8, 8.25], [1.89, 5.7, 8.25], [1.89, 3.8, 9.4], [0.0, 5.7, 12.0], [0.0, 3.8, 13.15], [1.9, 5.7, 13.15], [1.9, 3.8, 14.3], [0.0, 5.7, 16.77], [0.0, 3.8, 17.92], [1.9, 5.7, 17.92], [1.9, 3.8, 19.07], [0.0, 5.7, 21.54], [0.0, 3.8, 22.69], [1.9, 5.7, 22.69], [1.9, 3.8, 23.84], [0.01, 5.69, 26.46], [0.0, 3.8, 27.66], [1.9, 5.67, 27.61], [1.9, 3.81, 28.75], [0.01, 1.2, 48.91], [1.91, 3.19, 48.73], [1.91, 7.1, 48.52], [0.01, 5.23, 48.58], [1.91, 7.02, 45.94], [0.01, 1.4, 45.93], [0.01, 5.16, 45.9], [1.91, 3.34, 45.77], [0.01, 5.21, 43.21], [1.91, 7.17, 43.08], [1.91, 3.37, 43.08], [0.01, 1.53, 42.96], [1.91, 3.4, 40.4], [0.01, 5.36, 40.27], [0.01, 1.56, 40.27], [1.91, 7.32, 40.15], [0.01, 1.59, 37.59], [1.91, 3.55, 37.46], [1.91, 7.35, 37.46], [0.01, 5.51, 37.34], [1.91, 7.38, 34.79], [0.01, 1.74, 34.59], [0.01, 5.54, 34.63], [1.91, 3.7, 34.58], [0.01, 5.55, 31.96], [1.91, 7.57, 31.97], [1.91, 3.68, 31.93], [0.01, 1.93, 31.62]], "relaxed_positions_A": [[3.79, 1.9, 7.09], [3.79, 0.0, 8.25], [1.89, 1.9, 8.25], [1.89, 0.0, 9.4], [0.0, 1.9, 12.0], [0.0, 0.0, 13.15], [1.9, 1.9, 13.15], [1.9, 0.0, 14.3], [0.0, 1.9, 16.77], [0.0, 0.0, 17.92], [1.9, 1.9, 17.92], [1.9, 0.0, 19.07], [0.0, 1.9, 21.54], [0.0, 0.0, 22.69], [1.9, 1.9, 22.69], [1.9, 0.0, 23.84], [0.0, 1.9, 26.42], [0.0, 7.59, 27.54], [1.9, 1.92, 27.59], [1.9, 7.59, 28.72], [3.79, 5.7, 7.09], [3.79, 3.8, 8.25], [1.89, 5.7, 8.25], [1.89, 3.8, 9.4], [0.0, 5.7, 12.0], [0.0, 3.8, 13.15], [1.9, 5.7, 13.15], [1.9, 3.8, 14.3], [0.0, 5.7, 16.77], [0.0, 3.8, 17.92], [1.9, 5.7, 17.92], [1.9, 3.8, 19.07], [0.0, 5.7, 21.54], [0.0, 3.8, 22.69], [1.9, 5.7, 22.69], [1.9, 3.8, 23.84], [0.0, 5.7, 26.39], [0.0, 3.81, 27.58], [1.9, 5.68, 27.52], [1.9, 3.82, 28.69], [0.01, 1.2, 48.87], [1.91, 3.18, 48.69], [1.91, 7.1, 48.49], [0.01, 5.22, 48.55], [1.91, 7.02, 45.91], [0.01, 1.39, 45.89], [0.01, 5.15, 45.87], [1.91, 3.34, 45.74], [0.01, 5.21, 43.18], [1.91, 7.16, 43.05], [1.91, 3.37, 43.05], [0.01, 1.53, 42.92], [1.91, 3.4, 40.37], [0.01, 5.35, 40.24], [0.01, 1.56, 40.24], [1.91, 7.31, 40.11], [0.01, 1.59, 37.56], [1.91, 3.54, 37.43], [1.91, 7.34, 37.43], [0.01, 5.5, 37.3], [1.91, 7.36, 34.75], [0.01, 1.73, 34.57], [0.01, 5.53, 34.61], [1.91, 3.7, 34.53], [0.01, 5.53, 31.92], [1.91, 7.56, 31.91], [1.91, 3.67, 31.9], [0.01, 1.94, 31.54]], "largest_force_eV_per_A": 0.075}, "notes_on_the_results": {"warnings": ["r²SCAN all but closes SnO's gap, so its edges are less sure."]}, "run_times": ["structure search with the learned potential PET-MAD and D3 (68 atoms): 144 s on 16 vCPUs (AMD EPYC).", "r²SCAN+rVV10 potentials and edges of a bulk crystal in our DFT code (4 atoms): 7 s on 16 vCPUs (Intel Xeon).", "HSE06 band edges of a bulk crystal in our DFT code (4 atoms): 8 s on 16 vCPUs (AMD EPYC).", "r²SCAN+rVV10 potentials and edges of a bulk crystal in our DFT code (4 atoms): 4 s on 16 vCPUs (AMD EPYC).", "HSE06 band edges of a bulk crystal in our DFT code (4 atoms): 17 s on 16 vCPUs (AMD EPYC).", "r²SCAN+rVV10 relaxation of a slab in our DFT code, 2 runs (28 to 68 atoms): 27 to 247 s each on 16 vCPUs (AMD EPYC, Intel Xeon).", "r²SCAN+rVV10 single point of a slab in our DFT code, 2 runs (28 to 68 atoms): 20 to 130 s each on 16 vCPUs (AMD EPYC).", "r²SCAN+rVV10 relaxation of a slab in our DFT code (40 atoms): 36 s on 16 vCPUs (Intel Xeon).", "r²SCAN+rVV10 single point of a slab in our DFT code (40 atoms): 19 s on 16 vCPUs (AMD EPYC)."]}